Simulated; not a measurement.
{"series": "Single impacts of an atom at 25 eV on bare amorphous Al₂O₃, along the normal, aimed at point 1 of an evenly scattered sequence", "what_changes": "the projectile", "about": "These values are gathered from the members' own records, and the series may have further members that aren't given here. A pair of members is compared in the methods that have both. The methods disagree on it if two put it in opposite orders, each by more than any stated margin, and it's otherwise too close to tell if one is within that margin. Signs are counted likewise. A percentage is null where the mean size is within the margin. Agreement between methods doesn't show that they're right.", "quantities": [{"quantity": "the greatest kinetic energy of any of the slab's atoms, in eV", "methods_and_checks": ["Each value is from one trajectory of a neutral atom into a slab at rest, by Born–Oppenheimer dynamics in VASP in the functional that is named. It hasn't been checked against measurements."], "members": [{"member": "H", "note": "Its own record lists a doubt.", "r²SCAN": 0.81}, {"member": "Ar", "r²SCAN": 6.29}]}, {"quantity": "the potential energy at the step with the greatest force on the projectile, in eV", "methods_and_checks": ["Single points in VASP on structures from one r²SCAN trajectory for each member, counted from the slab at rest and the projectile far away. All the methods share those structures, and what an impact leaves is partly chance, so their agreement doesn't make a jump between members a trend. No such energy has been checked against a measurement."], "members": [{"member": "H", "note": "Its own record lists a doubt.", "r²SCAN": 11.39, "r²SCAN+rVV10": 11.34, "PBEsol": 10.78, "RPBE": 11.36}, {"member": "Ar", "r²SCAN": 13.51, "r²SCAN+rVV10": 13.35, "PBEsol": 13.12, "RPBE": 14.43}], "agreement": {"margin": 0.2, "all methods": {"on_each_member's_sign": {"agree": 2, "disagree": 0}, "on_each_pair's_order": {"agree": 1, "disagree": 0}}, "r²SCAN+rVV10 against r²SCAN": {"on_each_member's_sign": {"agree": 2, "disagree": 0}, "on_each_pair's_order": {"agree": 1, "disagree": 0}, "mean_difference": -0.105, "mean_absolute_difference_as_percent_of_the_mean_size": 0.8, "mean_absolute_difference_in_changes_between_members_as_percent_of_their_mean_size": 5.2}, "PBEsol against r²SCAN": {"on_each_member's_sign": {"agree": 2, "disagree": 0}, "on_each_pair's_order": {"agree": 1, "disagree": 0}, "mean_difference": -0.5, "mean_absolute_difference_as_percent_of_the_mean_size": 4.0, "mean_absolute_difference_in_changes_between_members_as_percent_of_their_mean_size": 10.4}, "RPBE against r²SCAN": {"on_each_member's_sign": {"agree": 2, "disagree": 0}, "on_each_pair's_order": {"agree": 1, "disagree": 0}, "mean_difference": 0.445, "mean_absolute_difference_as_percent_of_the_mean_size": 3.8, "mean_absolute_difference_in_changes_between_members_as_percent_of_their_mean_size": 44.8}}}]}